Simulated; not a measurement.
{"formula": "SrNi2S4", "space_group": "P2_1/m", "property": "core-level binding energy in X-ray photoemission", "of": {"line": "Ni 2p3/2"}, "method": {"name": "HSE06 without the valence electrons' spin–orbit coupling, with a core electron taken out of one atom in a supercell of 56 atoms, and the valence electrons relaxed (ΔSCF)", "program": "dft", "known_error": "In our tests without moments, this calculation in HSE06 put 15 measured lines of elements past Ti too low by 0.4 to 2.8 eV, so only differences between one element's crystals should be set against measurements."}, "notes": ["The hole leaves the supercell charged. The DFT code adds 0.19 eV for its periodic images, with the electrons' permittivity of 8.4 to 12.8 that it gives in r²SCAN.", "Counted from the valence band's top, an energy tells as much of that top as of the atom's charge, and a spectrum that is counted from the Fermi level would lie higher.", "The sites of Ni are numbered as the structure lists them, and a value without a site is the mean over its atoms.", "The energies are the calculation's own, with no measured line to set their scale. In the supercell, the DFT code's search for a lower state of the electrons was off. Satellites, vibrations and surfaces are left out."], "values": {"binding_energy_from_the_valence_band_top_eV": 850.48, "binding_energy_from_the_valence_band_top_by_site_eV": {"Ni1": 850.53, "Ni2": 850.42}, "counted_from": "the valence band's top"}, "structure": {"cell": {"a": 6.291, "b": 6.437, "c": 6.968, "beta": 107.98}, "sites": [["Sr", "2e", 0.2984, 0.25, 0.5007], ["Ni", "2a", 0, 0, 0], ["Ni", "2e", 0.5159, 0.25, 0.0066], ["S", "2e", 0.0369, 0.25, 0.7966], ["S", "2e", 0.8018, 0.25, 0.5048], ["S", "4f", 0.3636, 0.0065, 0.1384]], "relaxed_in": "r²SCAN", "starting_structure": "a guess, made by putting other elements into a known structure and scaling its cell"}, "ground_state": {"method": "r²SCAN", "program": "dft", "energy_above_hull_meV_per_atom": 86, "magnetic_order": "none"}, "notes_on_the_results": {"notes": ["The same calculation in plain r²SCAN gives a mean of 855.89 eV. Part of that difference is the core's own, and alike in all of the element's crystals.", "The remaining notes are on the crystal's structure and ground state.", "At its size, the gap in r²SCAN is typically 20 to 40% too narrow, by our tests, and can be under half the real one."]}, "run_times": {"this_property": ["HSE06 single point (14 atoms, 36 k-points): 52 s on 16 vCPUs (Intel Xeon).", "r²SCAN DFPT permittivity and Born charges with their ground state (14 atoms, 120 k-points, further k-points of its own for the field's response): 61 s on 16 vCPUs (Intel Xeon).", "pydefect, image-charge correction: 1 s on 4 vCPUs (AMD EPYC).", "HSE06 ΔSCF core-level binding energy from a ground state and a spin-polarised core-hole run, 2 runs (56 atoms, 9 k-points): 49 to 55 min each on 32 vCPUs (Intel Xeon).", "r²SCAN single point (14 atoms, 36 k-points): 9 s on 4 vCPUs (Intel Xeon).", "r²SCAN ΔSCF core-level binding energy from a ground state and a spin-polarised core-hole run, 2 runs (56 atoms, 9 k-points): 2.3 to 3.9 min each on 16 vCPUs (Intel Xeon).", "Together these used 57 vCPU-hours."]}}